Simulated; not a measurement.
{"formula": "RbLaSiSe4", "space_group": "P2_1", "property": "orbital make-up of the electronic states", "method": {"name": "r²SCAN+rVV10, with Löwdin's projections of the states", "program": "our DFT code", "known_error": "In our tests on 61 crystals, our DFT code and VASP agreed within 0.05 eV on a centre and 1 point on a share nine times in ten, but another choice of orbitals often changes a share by 10 to 60% of itself, and typically moves a centre by 0.1 eV, or by 0.3 for an early metal's d and 0.7 for a metal's p."}, "notes": ["Our DFT code projects the states on free atoms' orbitals, made orthogonal by Löwdin's method, and our own script averages over energy, so counts and shares are approximate.", "A shell's centre is the mean energy of the middle 80% of its filled states, over all its element's atoms, and its marks are the means around their 10% and 90% points. Its count includes its share of the bonds, so a formally empty shell has one too.", "Energies are from the valence-band top, and states are counted down to −12 eV, or −17 for Rb 4p, La 5d, Si 3p and Se 4p. A shell may have gaps between its marks, so its centre is a mean and needn't be a level. Weight in a distant band can pull a mark far out, and the centre too.", "The shares of the highest filled and the lowest empty state are means over any states that are degenerate with them. Those within 0.3 eV can differ, since a flatter band nearby can outweigh that state.", "The rest of the states lies in shells that aren't named, such as most elements' outer s, or in no orbital, as between the atoms. Most metals' empty p shells aren't projected on, so their neighbours' counts and shares take in part of that weight.", "The d shell of La is wide enough to take in part of the neighbours' states, so its weight in the filled states can be too high.", "The f shell of La is empty in the free atom, so its count is mixed in from other states, and its weight in the filled states depends much on the projection.", "r²SCAN puts the empty f levels of La too low, so their share of the lowest empty states can be too high.", "These states are calculated without spin–orbit coupling, which would split Rb 4p and Se 4p.", "The remaining notes are on the crystal's structure and ground state.", "The gap in r²SCAN+rVV10 is typically 20 to 30% too narrow, by our tests."], "structure": {"cell": {"a": 6.783, "b": 7.007, "c": 9.289, "beta": 108.8}, "sites": [["Rb", "2a", 0.2304, 0, 0.4334], ["La", "2a", 0.2683, 0.0149, 0.9493], ["Si", "2a", 0.2937, 0.4872, 0.1841], ["Se", "2a", 0.1005, 0.4889, 0.34], ["Se", "2a", 0.0989, 0.4524, 0.9349], ["Se", "2a", 0.4708, 0.745, 0.7694], ["Se", "2a", 0.4945, 0.7539, 0.2188]], "relaxed_in": "r²SCAN+rVV10", "starting_structure": "a guess, made by putting other elements into another crystal's structure, and relaxing or resizing it with learned potentials"}, "values": {"filled_shells": {"Rb 4p": {"electrons_per_atom": 6.0, "centre_eV": -10.35, "lower_mark_eV": -10.4, "upper_mark_eV": -10.3}, "La 5d": {"electrons_per_atom": 1.7, "centre_eV": null, "lower_mark_eV": null, "upper_mark_eV": -0.8}, "La 4f": {"electrons_per_atom": 0.2, "centre_eV": -1.04, "lower_mark_eV": -3.1, "upper_mark_eV": -0.3}, "Si 3p": {"electrons_per_atom": 2.3, "centre_eV": null, "lower_mark_eV": null, "upper_mark_eV": -2.8}, "Se 4p": {"electrons_per_atom": 4.7, "centre_eV": -1.78, "lower_mark_eV": -4.4, "upper_mark_eV": -0.5}}, "shares_within_0.3_eV_of_the_valence_band_top_percent": {"Se 4p": 92, "La 5d": 2, "La 4f": 2, "the rest": 3}, "shares_within_0.3_eV_of_the_conduction_band_bottom_percent": {"La 5d": 53, "Se 4p": 13, "La 4f": 11, "Si 3p": 2, "the rest": 21}, "shares_of_the_highest_filled_state_percent": {"Se 4p": 92, "La 5d": 3, "La 4f": 1, "the rest": 3}, "shares_of_the_lowest_empty_state_percent": {"La 5d": 59, "Se 4p": 14, "La 4f": 3, "Si 3p": 2, "the rest": 21}}, "ground_state": {"method": "r²SCAN+rVV10", "program": "our DFT code", "energy_above_hull_meV_per_atom": 0, "magnetic_order": "none"}, "notes_on_the_results": {"notes": ["Part of La 5d lies far down, among the s bands, which pull its lower mark down to −11.0 eV, and can pull its centre too, which comes out at −2.75 eV, so neither is given as a value.", "Part of Si 3p lies far down, among the s bands, which pull its lower mark down to −12.2 eV, and can pull its centre too, which comes out at −5.77 eV, so neither is given as a value.", "The highest energy at which Rb 4p holds most of the states is −10.23 eV, and the next band begins 3.45 eV above that."]}, "run_times": {"this_property": ["Our DFT code, r²SCAN+rVV10 single point with density of states (14 atoms, 48 k-points, 504-point k-mesh for the density of states): 2.0 min on 16 vCPUs (Intel Xeon)."]}}